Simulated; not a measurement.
{"material": "R-3m RbLuSe₂(10-14) on Pnnm InS(010)", "family": "junctions of semiconductors and insulators", "design": {"substrate": "InS", "film": "RbLuSe2", "fit": 1}, "method": "One abrupt interface between two stoichiometric slabs in vacuum, at 0 K, with the film strained to the substrate. Indices are on the axes of each space group's standard setting. Each crystal was relaxed beforehand in r²SCAN+rVV10 in VASP. The learned potential PET-MAD ranked its faces and endings, and with D3 chose the arrangement, and but for magnetic metals and some other magnets set the film's thinning and inner displacements and each slab's far face, which DFT holds as they are. r²SCAN+rVV10 in our DFT code (PAW, 480 eV, dipole correction) relaxed up to 6 Å on each side of the interface, and the same atoms of each slab alone, for up to three pairs of endings. The values are those of the pair with the highest work of separation less the cost of its two cuts, which is the potential's less what the bare slabs gain in DFT. Band edges are those of the unstrained bulk crystals in HSE06, plus any spin–orbit shift from r²SCAN in VASP, lined up by the atoms' potentials in each slab's middle, and followed to the interface along any field there.", "check_against_measurements": {"summary": "The valence offsets were compared with published measurements on 103 pairs, whatever face was measured, and the conduction offsets on 40, many of them derived from measured gaps. They were 0.91 and 0.93 eV off (root mean square). Half of the valence offsets were within 0.38 eV, but 19 missed by over 1 eV, and the worst by 3.9 eV. Sorted afterwards, those with a face that is said to be made neutral by a partly filled plane, or with a warning of a field, did no better than predicting no change, and those with a gap of over 6 eV were about 1.2 eV off. The work and the dipole are unchecked. About a fifth of the library was added after this comparison: most of its magnets, ordered alloys and semimetals, every crystal of over 24 atoms, and those with Pr, Nd or a noble gas.", "properties": {"valence offset": {"bar": "missed, with a mean error in a change of 0.92 eV, against a bar of 0.35 and 1.76 for predicting no change", "least_change_taken_as_resolved": "0.95 eV"}, "conduction offset": {"bar": "missed, with a mean error in a change of 0.70 eV, against a bar of 0.35 and 1.42 for predicting no change", "least_change_taken_as_resolved": "0.95 eV"}}}, "known_limit": "Where our DFT code holds a lanthanide's 4f shell in the core, it uses pslibrary's PAW files with an added f projector. That projector was set by agreement with VASP, so a repeat in VASP isn't wholly independent.", "warnings": ["The 4f electrons of Lu are held in the core, as for a trivalent atom, by pslibrary's PAW files with an added f projector that was set by agreement with VASP.", "Nothing tests how far the two crystals would react in time, or whether this interface could be grown. Other faces, endings or oxygen contents can give very different values."], "caution": "Some of these results are doubtful; see the notes after them.", "substrate": {"formula": "InS", "space_group": "Pnnm", "lattice_lengths_A": [4.488, 10.7, 3.954], "face": "(010)", "cells_in_the_ending": 1, "outer_planes_before_relaxing": "S, In at 0.4 Å, In at 2.9 Å", "on_the_relaxed_bare_face": "each element's outermost atom lies at a depth of 0.0 Å for S and 1.0 Å for In", "hse06_gap_eV": 1.89, "r2scan_rvv10_gap_without_spin_orbit_coupling_eV": 1.48, "spin_orbit_coupling_included": true, "bare_ionisation_energy_eV": 7.08, "bare_electron_affinity_eV": 5.19}, "film": {"formula": "RbLuSe2", "space_group": "R-3m", "lattice_lengths_A": [4.111, 4.111, 23.668], "face": "(10-14)", "cells_in_the_ending": 1, "outer_planes_before_relaxing": "RbLuSe, Se at 0.5 Å", "on_the_relaxed_bare_face": "each element's outermost atom lies at a depth of 0.0 Å for Rb, 0.1 Å for Se and 0.7 Å for Lu", "note": "The lattice lengths are the unstrained crystal's, and the bare levels the strained film's.", "hse06_gap_eV": 2.65, "r2scan_rvv10_gap_without_spin_orbit_coupling_eV": 2.34, "spin_orbit_coupling_included": true, "bare_ionisation_energy_eV": 4.5, "bare_electron_affinity_eV": 1.84}, "fit": "1 cell of RbLuSe₂(10-14) on 2 of InS(010), with [1-210] along [001], in 35.5 Å² and 64 atoms; the film is strained by −2.5% and −3.8% in the plane and +1.2% along its normal", "values": {"valence_offset_eV": 0.26, "conduction_offset_eV": 1.03, "work_of_separation_J_per_m2": 0.84, "shortest_distance_across_A": 2.69, "interface_dipole_eV": -2.33, "alignment": "staggered (type II), with the lower conduction edge in InS and the higher valence edge in RbLuSe₂"}, "standard_errors": {}, "definitions": {"valence_offset_eV": "The film's valence edge less the substrate's.", "conduction_offset_eV": "The film's conduction edge less the substrate's.", "work_of_separation_J_per_m2": "The energy to part the interface into two relaxed slabs, with the film still strained.", "shortest_distance_across_A": "The shortest distance between an atom of the substrate and one of the film.", "interface_dipole_eV": "How far joining raises the film's levels against the substrate's, from where a common vacuum level puts them."}, "search": ["the learned potential PET-MAD, with D3's dispersion, relaxed 32 placings, and has a work of separation of 0.85 J/m² for this one", "InS ends, before relaxing and in one cell of its face, in S, In at 0.4 Å, In at 2.9 Å", "RbLuSe₂ ends, before relaxing and in one cell of its face, in RbLuSe, Se at 0.5 Å"], "other_endings": [], "bonding": "shortest distance across 2.69 Å (Se–In, the film's atom first); contacts within 1.17 times their covalent radii and 0.7 Å of both atoms' shortest: Se–In 2.8 per nm² at 2.69 Å, Lu–S 2.8 per nm² at 2.74 Å, Rb–S 5.6 per nm² at 3.11–3.69 Å", "structure": {"cell_A": [[3.954, 0.0, 0.0], [0.0, 8.975, 0.0], [0.0, 0.0, 57.6]], "symbols": "S In In S S In In S S In In S S In In S S In In S S In In S S In In S S In In S S In In S S In In S Se Rb Lu Se Se Rb Lu Se Se Rb Lu Se Se Rb Lu Se Se Rb Lu Se Se Rb Lu Se", "substrate_atoms": 40, "positions_from_the_learned_potential_A": [[1.96, 1.84, 6.82], [3.94, 0.79, 7.8], [0.0, 3.92, 10.23], [1.98, 2.33, 10.57], [0.0, 0.08, 12.66], [1.98, 1.68, 13.02], [1.98, 2.8, 15.57], [0.0, 4.4, 15.93], [1.98, 2.16, 18.01], [0.0, 0.56, 18.37], [0.0, 3.93, 20.92], [1.98, 2.33, 21.28], [0.0, 0.08, 23.36], [1.98, 1.68, 23.72], [1.98, 2.8, 26.27], [0.0, 4.4, 26.63], [2.06, 2.28, 28.72], [0.07, 0.67, 28.99], [3.62, 3.7, 31.79], [1.61, 2.07, 32.24], [1.96, 6.33, 6.82], [3.94, 5.27, 7.8], [0.0, 8.41, 10.23], [1.98, 6.82, 10.57], [0.0, 4.57, 12.66], [1.98, 6.17, 13.02], [1.98, 7.29, 15.57], [0.0, 8.89, 15.93], [1.98, 6.65, 18.01], [0.0, 5.05, 18.37], [0.0, 8.42, 20.92], [1.98, 6.82, 21.28], [0.0, 4.57, 23.36], [1.98, 6.17, 23.72], [1.98, 7.29, 26.27], [0.0, 8.89, 26.63], [1.89, 6.52, 28.77], [3.84, 4.93, 29.16], [1.05, 8.46, 31.24], [3.0, 7.28, 32.17], [1.53, 0.78, 50.67], [3.51, 7.1, 50.78], [3.5, 2.55, 50.08], [1.53, 4.52, 50.11], [3.5, 2.54, 47.39], [1.53, 8.92, 47.35], [1.53, 4.51, 47.27], [3.51, 6.4, 47.03], [1.53, 4.33, 44.44], [3.51, 1.78, 44.18], [3.51, 6.27, 44.18], [1.53, 8.21, 43.92], [3.5, 6.12, 41.35], [1.53, 3.57, 41.09], [1.53, 8.06, 41.09], [3.51, 1.02, 40.83], [1.53, 7.9, 38.29], [3.5, 5.36, 37.88], [3.5, 0.85, 38.01], [1.52, 2.8, 37.75], [3.49, 0.59, 35.27], [1.42, 7.02, 34.82], [1.52, 2.45, 34.92], [3.5, 4.36, 34.42]], "relaxed_positions_A": [[1.96, 1.84, 6.82], [3.94, 0.79, 7.8], [0.0, 3.92, 10.23], [1.98, 2.33, 10.57], [0.0, 0.08, 12.66], [1.98, 1.68, 13.02], [1.98, 2.8, 15.57], [0.0, 4.4, 15.93], [1.98, 2.16, 18.01], [0.0, 0.56, 18.37], [0.0, 3.93, 20.92], [1.98, 2.33, 21.28], [0.0, 0.08, 23.36], [1.98, 1.68, 23.72], [1.98, 2.8, 26.27], [0.0, 4.4, 26.63], [2.05, 2.27, 28.71], [0.05, 0.65, 29.0], [3.64, 3.68, 31.78], [1.63, 2.05, 32.22], [1.96, 6.33, 6.82], [3.94, 5.27, 7.8], [0.0, 8.41, 10.23], [1.98, 6.82, 10.57], [0.0, 4.57, 12.66], [1.98, 6.17, 13.02], [1.98, 7.29, 15.57], [0.0, 8.89, 15.93], [1.98, 6.65, 18.01], [0.0, 5.05, 18.37], [0.0, 8.42, 20.92], [1.98, 6.82, 21.28], [0.0, 4.57, 23.36], [1.98, 6.17, 23.72], [1.98, 7.29, 26.27], [0.0, 8.89, 26.63], [1.91, 6.53, 28.75], [3.86, 4.94, 29.16], [0.96, 8.48, 31.3], [2.91, 7.27, 32.16], [1.53, 0.77, 50.67], [3.52, 7.09, 50.78], [3.51, 2.54, 50.08], [1.54, 4.51, 50.11], [3.51, 2.53, 47.38], [1.54, 8.91, 47.35], [1.53, 4.5, 47.26], [3.51, 6.4, 47.03], [1.53, 4.32, 44.44], [3.51, 1.77, 44.18], [3.51, 6.26, 44.17], [1.54, 8.2, 43.91], [3.51, 6.11, 41.35], [1.54, 3.56, 41.09], [1.54, 8.05, 41.09], [3.51, 1.01, 40.83], [1.54, 7.92, 38.28], [3.51, 5.37, 37.93], [3.51, 0.85, 38.02], [1.54, 2.79, 37.72], [3.5, 0.61, 35.26], [1.43, 7.01, 34.88], [1.53, 2.44, 34.93], [3.51, 4.35, 34.38]], "largest_force_eV_per_A": 0.058}, "notes_on_the_results": {"warnings": ["In the slab of RbLuSe₂, the elements' potentials have shifted from the bulk's by amounts that differ by 0.25 eV, and their mean places its edges.", "Alone, the slab of InS has rearranged, moving an atom of In by 1.4 Å. Its bare levels are that slab's, and the work is measured against it."]}, "run_times": ["structure search with the learned potential PET-MAD and D3 (64 atoms): 140 s on 16 vCPUs (AMD EPYC).", "r²SCAN+rVV10 potentials and edges of a bulk crystal in our DFT code (8 atoms): 10 s on 16 vCPUs (Intel Xeon).", "HSE06 band edges of a bulk crystal in our DFT code (8 atoms): 8 s on 16 vCPUs (AMD EPYC).", "r²SCAN+rVV10 potentials and edges of a bulk crystal in our DFT code (4 atoms): 6 s on 16 vCPUs (AMD EPYC).", "HSE06 band edges of a bulk crystal in our DFT code (4 atoms): 39 s on 16 vCPUs (AMD EPYC).", "r²SCAN+rVV10 relaxation of a slab in our DFT code, 2 runs (24 to 64 atoms): 81 to 588 s each on 16 vCPUs (Intel Xeon).", "r²SCAN+rVV10 single point of a slab in our DFT code, 2 runs (24 to 64 atoms): 62 to 413 s each on 16 vCPUs (Intel Xeon).", "r²SCAN+rVV10 relaxation of a slab in our DFT code (40 atoms): 53 s on 16 vCPUs (Intel Xeon).", "r²SCAN+rVV10 single point of a slab in our DFT code (40 atoms): 51 s on 16 vCPUs (Intel Xeon)."]}